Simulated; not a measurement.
{"material": "amorphous Ge₃₇Te₆₃", "family": "chalcogenide glasses", "design": {"Ge": 37, "As": 0, "Sb": 0, "Si": 0, "Ga": 0, "chalcogens": {"Te": 100}}, "nominal_atomic_percent": {"Ge": 37, "Te": 63.0}, "method": "One small cell of this glass, which a learned potential quenched from the melt. r²SCAN-D3 in the DFT code relaxed the atoms without spin, in a cell whose volume the potential had set, and HSE06 was run on the result. A gap lies between a cell's highest filled and lowest empty levels at Γ. The gap without tail states leaves about four orbitals per hundred atoms out of each band. The formation energy is from the elements' crystals, with no correction. The quench is many orders of magnitude faster than any real melt's, and the glass has no hydrogen or pores, so a deposited film may be denser or lighter. This composition may crystallise or unmix when it is really melted. In tests r²SCAN-D3 lowered the potential's resting cells by 20 to 75 meV/atom, so the potential's structures are approximate.", "check_against_measurements": "None of these values has been checked against measurements.", "atoms_in_the_cell": {"Ge": 30, "Te": 51}, "shows_crystalline_order": false, "formation_energy_ev_per_atom": 0.049, "r2scan_gap_ev": 0.516, "r2scan_gap_without_tail_states_ev": 0.878, "hse06_gap_ev": 0.741, "hse06_gap_without_tail_states_ev": 1.162, "relaxation": {"converged": true, "steps": 30, "energy_change_ev": -3.454, "largest_force_left_ev_per_angstrom": 0.043}, "structure_from_the_learned_potential": {"cubic_cell_side_angstrom": 13.917, "positions_angstrom": {"Ge": [[13.559, 1.401, 11.198], [5.8, 6.026, 12.643], [12.988, 1.531, 3.406], [6.706, 3.814, 4.845], [2.285, 10.185, 4.267], [9.221, 8.022, 12.911], [6.972, 0.736, 7.272], [1.933, 9.058, 11.902], [11.147, 6.065, 9.429], [5.119, 11.073, 6.764], [5.533, 12.276, 11.941], [9.224, 13.842, 3.872], [7.8, 6.306, 2.217], [1.983, 13.69, 8.493], [8.872, 4.443, 12.835], [1.868, 6.579, 2.599], [0.119, 1.514, 0.082], [7.796, 12.084, 0.78], [8.708, 10.121, 2.311], [0.533, 12.07, 11.851], [10.497, 5.037, 5.968], [4.32, 8.426, 8.655], [2.759, 3.761, 12.482], [0.47, 2.652, 7.058], [8.513, 0.411, 11.024], [11.367, 12.687, 0.53], [0.533, 7.108, 12.967], [0.303, 5.202, 6.672], [12.145, 8.322, 6.414], [6.925, 0.212, 4.817]], "Te": [[2.71, 1.966, 0.463], [0.853, 3.948, 10.546], [11.758, 10.822, 7.589], [9.25, 0.43, 1.241], [13.625, 13.304, 1.888], [3.781, 5.877, 8.344], [13.593, 7.706, 1.482], [0.711, 10.325, 9.948], [5.734, 6.06, 4.052], [2.701, 9.988, 6.952], [12.767, 5.106, 12.159], [8.157, 6.186, 10.981], [10.172, 2.341, 11.928], [2.645, 5.976, 5.798], [10.927, 10.091, 0.86], [13.564, 12.155, 5.785], [5.156, 13.096, 8.414], [9.701, 7.221, 7.257], [5.458, 1.928, 3.564], [6.819, 8.335, 0.588], [13.6, 9.978, 3.984], [11.491, 8.655, 11.212], [9.746, 9.888, 9.527], [5.254, 12.5, 0.683], [4.847, 4.008, 10.894], [1.304, 2.011, 4.626], [2.162, 0.13, 11.222], [6.038, 1.047, 11.591], [13.196, 0.563, 8.471], [9.374, 7.919, 3.746], [9.173, 3.866, 3.939], [3.593, 8.66, 2.643], [2.978, 12.66, 3.789], [12.664, 5.698, 4.619], [1.617, 10.827, 13.843], [4.526, 8.959, 11.257], [9.199, 0.103, 8.479], [6.596, 3.329, 7.426], [11.919, 12.859, 11.828], [10.371, 6.01, 0.436], [8.278, 11.711, 12.084], [2.837, 6.009, 13.894], [9.646, 11.387, 4.501], [11.101, 3.651, 8.08], [12.681, 3.288, 1.518], [2.816, 2.342, 8.209], [11.106, 1.174, 5.222], [5.671, 11.78, 4.239], [13.59, 7.092, 8.432], [6.594, 9.115, 7.567], [6.748, 4.025, 0.378]]}}, "structure_relaxed_by_dft": {"cubic_cell_side_angstrom": 13.917, "positions_angstrom": {"Ge": [[13.687, 1.495, 11.219], [5.635, 6.379, 12.317], [12.853, 1.75, 3.287], [6.654, 3.811, 4.819], [2.103, 9.915, 4.435], [9.074, 8.472, 12.664], [7.105, 0.584, 7.243], [1.761, 8.962, 12.073], [10.979, 6.207, 9.405], [5.222, 11.007, 6.891], [5.558, 12.278, 11.992], [9.31, 13.754, 3.877], [7.058, 6.697, 2.066], [2.069, 13.595, 8.338], [8.949, 4.986, 12.546], [2.225, 6.311, 2.799], [0.211, 1.62, 13.892], [7.223, 10.923, 0.838], [9.066, 10.238, 2.463], [0.433, 11.977, 11.876], [10.445, 5.126, 6.003], [4.106, 8.175, 8.617], [3.058, 3.672, 12.647], [0.753, 2.579, 6.948], [8.863, 0.437, 11.07], [11.413, 12.733, 0.58], [0.628, 7.022, 13.308], [0.084, 5.038, 6.885], [12.451, 8.402, 6.574], [6.95, 0.078, 4.766]], "Te": [[2.831, 1.883, 0.581], [1.214, 3.822, 10.815], [12.103, 10.958, 7.703], [9.24, 0.092, 1.26], [13.682, 13.519, 1.771], [3.664, 5.614, 8.404], [13.653, 7.212, 1.857], [0.55, 10.101, 10.037], [5.372, 6.0, 4.017], [2.707, 10.057, 7.206], [12.846, 5.258, 12.231], [7.867, 6.701, 10.755], [10.072, 2.765, 11.747], [2.392, 5.897, 5.9], [11.203, 10.171, 0.959], [13.468, 12.302, 5.107], [5.336, 12.987, 8.617], [9.866, 7.47, 7.091], [5.576, 1.857, 3.494], [6.137, 8.516, 0.422], [13.502, 9.876, 3.691], [11.246, 8.856, 11.126], [9.885, 10.508, 9.377], [5.235, 12.517, 0.875], [5.116, 4.051, 11.062], [1.277, 2.137, 4.408], [2.086, 13.89, 11.126], [6.328, 0.953, 11.525], [13.329, 0.706, 8.094], [9.133, 7.728, 3.247], [9.085, 4.244, 3.909], [3.607, 8.724, 2.715], [2.36, 12.552, 4.595], [12.684, 5.419, 4.65], [1.511, 10.807, 0.032], [4.339, 8.777, 11.218], [9.346, 13.864, 8.337], [6.84, 3.192, 7.369], [11.823, 12.915, 11.92], [10.716, 6.389, 0.003], [8.203, 11.325, 12.347], [2.983, 5.98, 0.037], [9.788, 11.335, 4.727], [10.893, 3.7, 8.072], [12.578, 3.342, 1.235], [3.17, 2.107, 7.75], [11.092, 1.229, 5.198], [5.715, 11.694, 4.357], [13.599, 6.948, 8.711], [6.468, 8.911, 7.794], [7.149, 4.51, 0.546]]}}, "run_times": ["a learned potential's quench at 0.5 K/ps in LAMMPS, 4 melts to a run, 4 runs (400 atoms): 4,733 to 5,706 s each on 4 vCPUs (AMD EPYC).", "a learned potential's quench of 6 small cells in LAMMPS (81 atoms): 186 s on 4 vCPUs (AMD EPYC).", "r²SCAN-D3 relaxation, 6 runs (81 atoms): 121 to 248 s each on 16 vCPUs (AMD EPYC).", "r²SCAN-D3 single point, 6 runs (81 atoms): 9 to 16 s each on 16 vCPUs (AMD EPYC, Intel Xeon).", "HSE06 single point, 6 runs (81 atoms): 30 to 59 s each on 16 vCPUs (AMD EPYC, Intel Xeon)."]}